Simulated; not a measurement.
{"material": "R-3c AlF₃(10-14) on I-42d ZnSnAs₂(110)", "family": "junctions of semiconductors and insulators", "design": {"substrate": "ZnSnAs2", "film": "AlF3", "fit": 1}, "method": "One abrupt interface between two stoichiometric slabs in vacuum, at 0 K, with the film strained to the substrate. Indices are on the axes of each space group's standard setting. Each crystal was relaxed beforehand in r²SCAN+rVV10 in VASP. The learned potential PET-MAD ranked its faces and endings, and with D3 chose the arrangement, and but for magnetic metals and some other magnets set the film's thinning and inner displacements and each slab's far face, which DFT holds as they are. r²SCAN+rVV10 in our DFT code (PAW, 480 eV, dipole correction) relaxed up to 6 Å on each side of the interface, and the same atoms of each slab alone, for up to three pairs of endings. The values are those of the pair with the highest work of separation less the cost of its two cuts, which is the potential's less what the bare slabs gain in DFT. Band edges are those of the unstrained bulk crystals in HSE06, plus any spin–orbit shift from r²SCAN in VASP, lined up by the atoms' potentials in each slab's middle, and followed to the interface along any field there.", "check_against_measurements": {"summary": "The valence offsets were compared with published measurements on 103 pairs, whatever face was measured, and the conduction offsets on 40, many of them derived from measured gaps. They were 0.91 and 0.93 eV off (root mean square). Half of the valence offsets were within 0.38 eV, but 19 missed by over 1 eV, and the worst by 3.9 eV. Sorted afterwards, those with a face that is said to be made neutral by a partly filled plane, or with a warning of a field, did no better than predicting no change, and those with a gap of over 6 eV were about 1.2 eV off. The work and the dipole are unchecked. About a fifth of the library was added after this comparison: most of its magnets, ordered alloys and semimetals, every crystal of over 24 atoms, and those with Pr, Nd or a noble gas.", "properties": {"valence offset": {"bar": "missed, with a mean error in a change of 0.92 eV, against a bar of 0.35 and 1.76 for predicting no change", "least_change_taken_as_resolved": "0.95 eV"}, "conduction offset": {"bar": "missed, with a mean error in a change of 0.70 eV, against a bar of 0.35 and 1.42 for predicting no change", "least_change_taken_as_resolved": "0.95 eV"}}}, "known_limit": "Our DFT code often warns that a k-mesh, which is shifted off Γ, lacks the crystal's symmetry. For 107 bulk crystals with that warning, the HSE06 gaps were within 0.1 eV of VASP's. Its effect on the slabs is untested.", "warnings": ["Nothing tests how far the two crystals would react in time, or whether this interface could be grown. Other faces, endings or oxygen contents can give very different values."], "caution": "Some of these results are doubtful; see the notes after them.", "substrate": {"formula": "ZnSnAs2", "space_group": "I-42d", "lattice_lengths_A": [5.851, 5.851, 11.709], "face": "(110)", "cells_in_the_ending": 1, "outer_planes_before_relaxing": "ZnSnAs₂, ZnSnAs₂ at 2.2 Å", "on_the_relaxed_bare_face": "each element's outermost atom lies at a depth of 0.0 Å for As, 0.7 Å for Sn and 0.8 Å for Zn", "hse06_gap_eV": 0.64, "r2scan_rvv10_gap_without_spin_orbit_coupling_eV": 0.35, "spin_orbit_coupling_included": true, "bare_ionisation_energy_eV": 5.12, "bare_electron_affinity_eV": 4.48}, "film": {"formula": "AlF3", "space_group": "R-3c", "lattice_lengths_A": [4.795, 4.795, 12.48], "face": "(10-14)", "cells_in_the_ending": 1, "outer_planes_before_relaxing": "F₂, Al₂F₂ at 1.0 Å, F₂ at 2.0 Å, F₂ at 2.5 Å", "on_the_relaxed_bare_face": "each element's outermost atom lies at a depth of 0.0 Å for F and 1.4 Å for Al", "note": "The lattice lengths are the unstrained crystal's, and the bare levels the strained film's.", "hse06_gap_eV": 10.75, "r2scan_rvv10_gap_without_spin_orbit_coupling_eV": 9.22, "spin_orbit_coupling_included": false, "bare_ionisation_energy_eV": 13.99, "bare_electron_affinity_eV": 3.24}, "fit": "3 cells of AlF₃(10-14) on 2 of ZnSnAs₂(110), with [3-2-1-1] along [1-10], in 96.9 Å² and 280 atoms; the film is strained by −0.3% and −2.4% in the plane and +0.0% along its normal", "values": {"valence_offset_eV": -7.22, "conduction_offset_eV": 2.88, "work_of_separation_J_per_m2": 0.64, "shortest_distance_across_A": 2.08, "interface_dipole_eV": 1.64, "alignment": "straddling (type I), with the lower conduction edge in ZnSnAs₂ and the higher valence edge in ZnSnAs₂"}, "standard_errors": {}, "definitions": {"valence_offset_eV": "The film's valence edge less the substrate's.", "conduction_offset_eV": "The film's conduction edge less the substrate's.", "work_of_separation_J_per_m2": "The energy to part the interface into two relaxed slabs, with the film still strained.", "shortest_distance_across_A": "The shortest distance between an atom of the substrate and one of the film.", "interface_dipole_eV": "How far joining raises the film's levels against the substrate's, from where a common vacuum level puts them."}, "search": ["the learned potential PET-MAD, with D3's dispersion, relaxed 96 placings of 3 pairs of endings, and has a work of separation of 0.66 J/m² for this one", "ZnSnAs₂ ends, before relaxing and in one cell of its face, in ZnSnAs₂, ZnSnAs₂ at 2.2 Å", "AlF₃ ends, before relaxing and in one cell of its face, in F₂, Al₂F₂ at 1.0 Å, F₂ at 2.0 Å, F₂ at 2.5 Å"], "other_endings": ["in the same DFT with AlF₃ ending in F, F at 0.5 Å, Al₂F₂ at 1.5 Å, F₂ at 2.5 Å (the cut goes through a plane of F₂, and leaves it partly filled, with F), which ranks 0.06 J/m² behind: valence offset −7.27 eV, conduction offset +2.83 eV, dipole +1.48 eV and work of separation 0.58 J/m², with a bare ionisation energy of 13.88 eV for AlF₃ and F–Zn nearest across (its joined cell's furthest atom, of F, moved 3.01 Å; less sure, for a rearranged joined cell and a rearranged bare slab)", "in the same DFT with AlF₃ ending in F₂, Al₂F₂ at 1.5 Å, F₂ at 2.5 Å, F₂ at 3.0 Å, which ranks 0.20 J/m² behind: valence offset −6.98 eV, conduction offset +3.12 eV, dipole +1.83 eV and work of separation 0.45 J/m², with a bare ionisation energy of 13.93 eV for AlF₃ and F–Zn nearest across (its joined cell's furthest atom, of F, moved 1.97 Å; less sure, for a rearranged joined cell and a rearranged bare slab)"], "bonding": "shortest distance across 2.08 Å (F–Zn, the film's atom first); contacts within 1.17 times their covalent radii and 0.7 Å of both atoms' shortest: F–Zn 1.0 per nm² at 2.08 Å, F–Sn 1.0 per nm² at 2.24 Å, Al–As 2.1 per nm² at 2.61–2.64 Å", "structure": {"cell_A": [[4.775, 6.757, 0.0], [-9.562, 6.757, 0.0], [0.0, 0.0, 56.0]], "symbols": "As Zn Sn As As Zn Sn As As Zn Sn As As Zn Sn As As Zn Sn As As Zn Sn As As Zn Sn As As Zn Sn As As Zn Sn As As Zn Sn As As Zn Sn As As Zn Sn As As Zn Sn As As Zn Sn As As Zn Sn As As Zn Sn As As Zn Sn As As Zn Sn As As Zn Sn As As Zn Sn As As Zn Sn As As Zn Sn As F F Al Al F F F F F F Al Al F F F F F F Al Al F F F F F F Al Al F F F F F F Al Al F F F F F F Al Al F F F F F F Al Al F F F F F F Al Al F F F F F F Al Al F F F F F F Al Al F F F F F F Al Al F F F F F F Al Al F F F F F F Al Al F F F F F F Al Al F F F F F F Al Al F F F F F F Al Al F F F F F F Al Al F F F F F F Al Al F F F F F F Al Al F F F F F F Al Al F F F F F F Al Al F F F F F F Al Al F F F F F F Al Al F F F F F F Al Al F F F F", "substrate_atoms": 88, "positions_from_the_learned_potential_A": [[-4.71, 10.83, 6.82], [-6.89, 9.85, 7.48], [-9.19, 6.59, 7.45], [-6.96, 7.55, 6.76], [1.25, 4.32, 9.0], [-6.06, 6.8, 8.95], [-3.58, 10.11, 9.07], [-3.69, 7.49, 9.21], [-7.22, 7.52, 11.03], [-4.78, 13.5, 11.17], [-7.17, 10.14, 11.16], [-4.71, 11.05, 11.26], [-3.53, 7.68, 13.12], [-1.2, 3.38, 13.22], [-5.98, 6.76, 13.22], [1.14, 4.14, 13.32], [-4.84, 10.9, 15.19], [2.39, 3.38, 15.29], [-0.0, 0.0, 15.29], [-7.12, 7.68, 15.39], [1.25, 4.3, 17.26], [-5.98, 6.76, 17.36], [-1.2, 3.38, 17.36], [-3.65, 7.52, 17.45], [-7.23, 7.52, 19.33], [-0.0, 0.0, 19.43], [2.39, 3.38, 19.43], [-4.73, 11.06, 19.52], [-3.53, 7.68, 21.4], [-3.59, 10.14, 21.49], [-5.98, 6.76, 21.49], [1.14, 4.14, 21.59], [-4.87, 10.93, 23.42], [2.38, 3.39, 23.57], [0.01, 0.03, 23.55], [-7.1, 7.69, 23.68], [1.31, 4.32, 25.56], [1.14, 6.78, 25.8], [-1.11, 3.39, 25.74], [-3.68, 7.54, 25.62], [-7.16, 7.25, 27.76], [-4.61, 13.23, 27.3], [-7.03, 9.83, 27.55], [-4.63, 10.81, 27.89], [-2.31, 4.08, 6.82], [0.28, 9.85, 7.48], [-2.02, 6.59, 7.45], [0.21, 7.55, 6.76], [-5.92, 4.32, 9.0], [1.11, 6.8, 8.95], [-1.18, 3.35, 9.07], [3.48, 7.49, 9.21], [-0.05, 7.52, 11.03], [-2.39, 6.75, 11.17], [-4.77, 3.39, 11.16], [-2.32, 4.29, 11.26], [-1.14, 0.92, 13.12], [-3.59, 10.14, 13.22], [1.19, 6.76, 13.22], [-1.26, 10.9, 13.32], [-2.45, 4.14, 15.19], [-4.78, 3.38, 15.29], [-2.39, 6.76, 15.29], [0.05, 7.68, 15.39], [-5.92, 4.3, 17.26], [1.19, 6.76, 17.36], [-3.59, 10.14, 17.36], [3.52, 7.52, 17.45], [-0.06, 7.52, 19.33], [-2.39, 6.76, 19.43], [-4.78, 3.38, 19.43], [-2.34, 4.3, 19.52], [-1.14, 0.92, 21.4], [-1.2, 3.38, 21.49], [1.19, 6.76, 21.49], [-1.26, 10.9, 21.59], [-2.4, 4.1, 23.51], [0.04, 10.09, 23.51], [-2.38, 6.72, 23.53], [0.07, 7.64, 23.69], [-5.99, 4.34, 25.37], [-5.99, 6.76, 25.7], [-3.64, 10.12, 25.59], [3.48, 7.52, 25.68], [0.15, 7.56, 27.91], [-2.11, 6.93, 27.33], [-4.55, 3.24, 27.19], [-2.39, 4.52, 27.75], [-3.96, 5.06, 49.2], [-1.33, 7.8, 49.24], [-0.8, 7.17, 47.8], [-3.95, 5.92, 47.79], [-2.17, 6.01, 47.72], [-5.74, 5.98, 47.72], [-4.0, 7.51, 46.93], [0.15, 5.9, 46.94], [-1.41, 7.95, 46.33], [-3.93, 4.94, 46.31], [-2.97, 3.77, 45.37], [0.19, 4.95, 45.37], [-5.99, 7.2, 45.35], [-1.59, 4.9, 45.35], [0.15, 6.47, 44.4], [-3.65, 7.07, 44.4], [-3.56, 4.58, 43.85], [-1.35, 8.46, 43.85], [-0.43, 7.24, 42.87], [-3.62, 6.11, 42.88], [-1.84, 6.15, 42.87], [-5.4, 6.07, 42.88], [-3.69, 7.61, 41.88], [0.47, 6.03, 41.88], [-1.03, 8.03, 41.37], [-3.59, 5.11, 41.37], [-2.69, 3.9, 40.38], [0.5, 5.03, 40.38], [-5.69, 7.32, 40.38], [-1.28, 4.99, 40.38], [0.43, 6.53, 39.39], [-3.38, 7.2, 39.39], [-3.29, 4.7, 38.88], [-1.07, 8.54, 38.88], [-0.17, 7.33, 37.89], [-3.35, 6.2, 37.89], [-1.58, 6.24, 37.88], [-5.13, 6.16, 37.89], [-3.42, 7.7, 36.89], [0.73, 6.12, 36.89], [-0.77, 8.13, 36.38], [-3.32, 5.21, 36.38], [-2.43, 4.0, 35.39], [0.76, 5.12, 35.39], [-5.43, 7.42, 35.39], [-1.02, 5.08, 35.39], [-5.69, 4.38, 34.35], [-3.12, 7.29, 34.34], [-3.01, 4.76, 33.85], [-0.81, 8.63, 33.86], [0.12, 7.43, 32.89], [-3.04, 6.23, 32.84], [-1.26, 6.3, 32.85], [-4.82, 6.27, 32.82], [-3.05, 7.74, 31.82], [-5.3, 4.03, 31.89], [-0.47, 8.22, 31.34], [-2.97, 5.26, 31.25], [-1.95, 3.94, 30.37], [-0.47, 9.77, 30.5], [-5.13, 7.61, 30.32], [-0.67, 5.25, 30.34], [-5.33, 4.07, 29.13], [-3.09, 7.77, 29.02], [2.41, 7.31, 49.2], [0.27, 3.29, 49.24], [0.79, 2.67, 47.8], [2.42, 8.17, 47.79], [-0.57, 1.51, 47.72], [0.63, 8.23, 47.72], [-2.41, 3.01, 46.93], [-7.82, 8.15, 46.94], [0.18, 3.44, 46.33], [2.44, 7.2, 46.31], [3.4, 6.03, 45.37], [-7.77, 7.21, 45.37], [0.38, 9.45, 45.35], [0.01, 0.39, 45.35], [-7.82, 8.72, 44.4], [-2.06, 2.57, 44.4], [2.81, 6.83, 43.85], [0.24, 3.95, 43.85], [1.16, 2.73, 42.87], [-2.02, 1.6, 42.88], [-0.24, 1.65, 42.87], [0.98, 8.32, 42.88], [-2.09, 3.11, 41.88], [-7.5, 8.28, 41.88], [0.56, 3.53, 41.37], [2.78, 7.37, 41.37], [3.68, 6.16, 40.38], [-7.47, 7.28, 40.38], [0.68, 9.58, 40.38], [0.31, 0.48, 40.38], [-7.54, 8.78, 39.39], [-1.79, 2.69, 39.39], [3.08, 6.95, 38.88], [0.53, 4.04, 38.88], [1.43, 2.82, 37.89], [-1.76, 1.7, 37.89], [0.02, 1.74, 37.88], [1.24, 8.41, 37.89], [-1.83, 3.2, 36.89], [-7.24, 8.37, 36.89], [0.83, 3.62, 36.38], [3.05, 7.46, 36.38], [3.94, 6.25, 35.39], [-7.21, 7.37, 35.39], [-3.83, 2.91, 35.39], [-8.99, 7.33, 35.39], [0.72, 6.61, 34.36], [-1.49, 2.77, 34.48], [3.33, 7.05, 33.89], [0.81, 4.13, 33.88], [1.72, 2.88, 32.96], [-1.49, 1.85, 32.99], [0.29, 1.81, 32.94], [1.49, 8.55, 32.94], [-1.54, 3.38, 32.06], [1.02, 6.28, 31.76], [1.07, 3.65, 31.47], [3.22, 7.66, 31.47], [4.12, 6.56, 30.53], [1.08, 5.05, 30.45], [-3.48, 2.94, 30.38], [-8.69, 7.45, 30.45], [1.21, 4.56, 28.81], [-0.91, 2.77, 29.71], [-5.56, 9.57, 49.2], [-7.7, 5.54, 49.24], [-2.4, 11.68, 47.8], [-5.54, 10.43, 47.79], [-3.76, 10.52, 47.72], [2.23, 3.72, 47.72], [-5.6, 12.02, 46.93], [-1.45, 10.4, 46.94], [-7.79, 5.7, 46.33], [-5.53, 9.45, 46.31], [-4.57, 8.28, 45.37], [-1.4, 9.46, 45.37], [1.98, 4.95, 45.35], [-3.18, 9.4, 45.35], [-1.45, 10.97, 44.4], [-5.25, 11.58, 44.4], [-5.15, 9.08, 43.85], [-7.72, 6.21, 43.85], [-6.8, 4.98, 42.87], [-5.21, 10.61, 42.88], [-3.43, 10.66, 42.87], [2.57, 3.81, 42.88], [-5.28, 12.12, 41.88], [-1.13, 10.53, 41.88], [-7.4, 5.78, 41.37], [-5.18, 9.62, 41.37], [-4.28, 8.41, 40.38], [-1.1, 9.53, 40.38], [2.28, 5.07, 40.38], [-2.88, 9.49, 40.38], [-5.94, 4.28, 39.39], [-4.98, 11.7, 39.39], [-4.88, 9.21, 38.88], [-7.44, 6.29, 38.88], [-6.54, 5.08, 37.89], [-4.95, 10.71, 37.89], [-3.17, 10.75, 37.88], [-6.73, 10.66, 37.89], [-5.02, 12.21, 36.89], [-0.87, 10.62, 36.89], [-7.14, 5.87, 36.38], [-4.92, 9.71, 36.38], [-4.02, 8.5, 35.39], [-0.84, 9.63, 35.39], [2.54, 5.16, 35.39], [-2.61, 9.58, 35.39], [-7.24, 8.92, 34.46], [-4.71, 11.82, 34.34], [-4.59, 9.31, 33.84], [-7.17, 6.42, 33.84], [-6.26, 5.24, 32.86], [-4.66, 10.81, 32.86], [-2.88, 10.89, 32.81], [-6.43, 10.75, 32.85], [-4.7, 12.3, 31.79], [-6.93, 8.4, 32.04], [-6.8, 6.01, 31.26], [-4.57, 9.83, 31.3], [-3.67, 8.58, 30.41], [-6.91, 7.65, 30.38], [2.84, 5.31, 30.48], [-2.25, 9.67, 30.37], [-6.94, 9.34, 29.8], [3.75, 6.91, 28.91]], "relaxed_positions_A": [[-4.71, 10.83, 6.82], [-6.89, 9.85, 7.48], [-9.19, 6.59, 7.45], [-6.96, 7.55, 6.76], [1.25, 4.32, 9.0], [-6.06, 6.8, 8.95], [-3.58, 10.11, 9.07], [-3.69, 7.49, 9.21], [-7.22, 7.52, 11.03], [-4.78, 13.5, 11.17], [-7.17, 10.14, 11.16], [-4.71, 11.05, 11.26], [-3.53, 7.68, 13.12], [-1.2, 3.38, 13.22], [-5.98, 6.76, 13.22], [1.14, 4.14, 13.32], [-4.84, 10.9, 15.19], [2.39, 3.38, 15.29], [0.0, 0.0, 15.29], [-7.12, 7.68, 15.39], [1.25, 4.3, 17.26], [-5.98, 6.76, 17.36], [-1.2, 3.38, 17.36], [-3.65, 7.52, 17.45], [-7.23, 7.52, 19.33], [0.0, 0.0, 19.43], [2.39, 3.38, 19.43], [-4.73, 11.06, 19.52], [-3.53, 7.68, 21.4], [-3.59, 10.14, 21.49], [-5.98, 6.76, 21.49], [1.14, 4.14, 21.59], [-4.86, 10.93, 23.45], [2.37, 3.4, 23.57], [0.0, 0.02, 23.54], [-7.11, 7.7, 23.68], [1.31, 4.34, 25.58], [1.12, 6.81, 25.82], [-1.1, 3.37, 25.77], [-3.66, 7.52, 25.63], [-7.16, 7.22, 27.76], [-4.6, 13.16, 27.28], [-7.02, 9.81, 27.53], [-4.61, 10.75, 27.94], [-2.31, 4.08, 6.82], [0.28, 9.85, 7.48], [-2.02, 6.59, 7.45], [0.21, 7.55, 6.76], [-5.92, 4.32, 9.0], [1.11, 6.8, 8.95], [-1.18, 3.35, 9.07], [3.48, 7.49, 9.21], [-0.05, 7.52, 11.03], [-2.39, 6.75, 11.17], [-4.77, 3.39, 11.16], [-2.32, 4.29, 11.26], [-1.14, 0.92, 13.12], [-3.59, 10.14, 13.22], [1.19, 6.76, 13.22], [-1.26, 10.9, 13.32], [-2.45, 4.14, 15.19], [-4.78, 3.38, 15.29], [-2.39, 6.76, 15.29], [0.05, 7.68, 15.39], [-5.92, 4.3, 17.26], [1.19, 6.76, 17.36], [-3.59, 10.14, 17.36], [3.52, 7.52, 17.45], [-0.06, 7.52, 19.33], [-2.39, 6.76, 19.43], [-4.78, 3.38, 19.43], [-2.34, 4.3, 19.52], [-1.14, 0.92, 21.4], [-1.2, 3.38, 21.49], [1.19, 6.76, 21.49], [-1.26, 10.9, 21.59], [-2.39, 4.08, 23.54], [0.04, 10.08, 23.49], [-2.38, 6.7, 23.52], [0.07, 7.63, 23.7], [-6.0, 4.34, 25.35], [-5.98, 6.75, 25.69], [-3.63, 10.1, 25.6], [3.49, 7.49, 25.7], [0.16, 7.62, 27.97], [-2.06, 6.95, 27.32], [-4.56, 3.28, 27.18], [-2.38, 4.55, 27.76], [-3.96, 5.07, 49.15], [-1.33, 7.8, 49.19], [-0.8, 7.18, 47.75], [-3.95, 5.93, 47.74], [-2.17, 6.02, 47.68], [-5.74, 5.98, 47.67], [-4.01, 7.52, 46.89], [0.15, 5.91, 46.89], [-1.42, 7.95, 46.28], [-3.94, 4.95, 46.27], [-2.97, 3.78, 45.32], [0.19, 4.96, 45.32], [-5.99, 7.21, 45.3], [-1.59, 4.9, 45.3], [0.15, 6.47, 44.36], [-3.65, 7.08, 44.36], [-3.56, 4.58, 43.8], [-1.35, 8.46, 43.8], [-0.43, 7.24, 42.83], [-3.62, 6.11, 42.83], [-1.84, 6.16, 42.82], [-5.4, 6.07, 42.83], [-3.69, 7.62, 41.83], [0.47, 6.03, 41.83], [-1.03, 8.04, 41.32], [-3.59, 5.12, 41.32], [-2.69, 3.91, 40.33], [0.5, 5.03, 40.33], [-5.69, 7.33, 40.33], [-1.28, 4.99, 40.33], [0.43, 6.54, 39.34], [-3.39, 7.2, 39.34], [-3.29, 4.71, 38.83], [-1.07, 8.55, 38.83], [-0.17, 7.33, 37.84], [-3.36, 6.21, 37.84], [-1.58, 6.25, 37.83], [-5.13, 6.16, 37.84], [-3.42, 7.71, 36.84], [0.73, 6.12, 36.84], [-0.77, 8.13, 36.34], [-3.33, 5.21, 36.33], [-2.43, 4.0, 35.34], [0.76, 5.13, 35.34], [-5.43, 7.42, 35.34], [-1.02, 5.08, 35.35], [-5.69, 4.38, 34.31], [-3.14, 7.3, 34.29], [-3.01, 4.78, 33.82], [-0.81, 8.62, 33.84], [0.11, 7.43, 32.84], [-3.05, 6.24, 32.77], [-1.27, 6.32, 32.83], [-4.83, 6.27, 32.79], [-3.09, 7.75, 31.78], [-5.32, 4.02, 31.84], [-0.48, 8.23, 31.33], [-2.98, 5.28, 31.22], [-1.95, 3.95, 30.3], [-0.47, 9.75, 30.42], [-5.15, 7.63, 30.32], [-0.67, 5.26, 30.32], [-5.32, 4.13, 29.11], [-3.08, 7.68, 29.04], [2.41, 7.32, 49.15], [0.27, 3.3, 49.19], [0.79, 2.67, 47.75], [2.42, 8.18, 47.74], [-0.57, 1.51, 47.68], [0.63, 8.23, 47.67], [-2.41, 3.01, 46.89], [-7.82, 8.16, 46.89], [0.18, 3.45, 46.28], [2.44, 7.2, 46.27], [3.4, 6.03, 45.32], [-7.77, 7.21, 45.32], [0.38, 9.46, 45.3], [0.01, 0.4, 45.3], [-7.82, 8.72, 44.36], [-2.06, 2.57, 44.36], [2.81, 6.83, 43.8], [0.24, 3.96, 43.8], [1.16, 2.74, 42.83], [-2.02, 1.61, 42.83], [-0.24, 1.65, 42.82], [0.97, 8.32, 42.83], [-2.09, 3.11, 41.83], [-7.5, 8.28, 41.83], [0.56, 3.53, 41.32], [2.78, 7.37, 41.32], [3.68, 6.16, 40.33], [-7.47, 7.29, 40.33], [0.68, 9.58, 40.33], [0.31, 0.49, 40.33], [-7.54, 8.79, 39.34], [-1.79, 2.7, 39.34], [3.08, 6.96, 38.83], [0.53, 4.04, 38.83], [1.42, 2.83, 37.84], [-1.76, 1.7, 37.84], [0.02, 1.74, 37.83], [1.24, 8.42, 37.84], [-1.83, 3.2, 36.84], [-7.24, 8.38, 36.84], [0.83, 3.63, 36.34], [3.04, 7.47, 36.33], [3.94, 6.25, 35.34], [-7.21, 7.38, 35.34], [-3.83, 2.92, 35.34], [-8.99, 7.34, 35.35], [0.71, 6.61, 34.33], [-1.5, 2.78, 34.44], [3.33, 7.06, 33.85], [0.81, 4.12, 33.86], [1.71, 2.88, 32.9], [-1.5, 1.86, 32.93], [0.29, 1.81, 32.91], [1.49, 8.55, 32.92], [-1.55, 3.39, 32.01], [1.0, 6.29, 31.75], [1.06, 3.67, 31.44], [3.22, 7.65, 31.44], [4.12, 6.55, 30.48], [1.07, 5.06, 30.41], [-3.47, 2.94, 30.38], [-8.71, 7.43, 30.45], [1.23, 4.56, 28.78], [-0.87, 2.77, 29.73], [-5.56, 9.57, 49.15], [-7.7, 5.55, 49.19], [-2.4, 11.68, 47.75], [-5.55, 10.43, 47.74], [-3.76, 10.52, 47.68], [2.23, 3.73, 47.67], [-5.6, 12.02, 46.89], [-1.45, 10.41, 46.89], [-7.79, 5.7, 46.28], [-5.53, 9.45, 46.27], [-4.57, 8.28, 45.32], [-1.4, 9.46, 45.32], [1.97, 4.96, 45.3], [-3.19, 9.41, 45.3], [-1.45, 10.98, 44.36], [-5.25, 11.58, 44.36], [-5.15, 9.09, 43.8], [-7.72, 6.21, 43.8], [-6.8, 4.99, 42.83], [-5.21, 10.62, 42.83], [-3.44, 10.66, 42.82], [2.57, 3.82, 42.83], [-5.28, 12.12, 41.83], [-1.13, 10.54, 41.83], [-7.4, 5.79, 41.32], [-5.18, 9.63, 41.32], [-4.29, 8.41, 40.33], [-1.1, 9.54, 40.33], [2.27, 5.08, 40.33], [-2.88, 9.5, 40.33], [-5.94, 4.28, 39.34], [-4.98, 11.71, 39.34], [-4.88, 9.21, 38.83], [-7.44, 6.29, 38.83], [-6.54, 5.08, 37.84], [-4.95, 10.71, 37.84], [-3.17, 10.75, 37.83], [-6.73, 10.67, 37.84], [-5.02, 12.21, 36.84], [-0.87, 10.63, 36.84], [-7.14, 5.88, 36.34], [-4.92, 9.72, 36.33], [-4.02, 8.51, 35.34], [-0.84, 9.63, 35.34], [2.54, 5.17, 35.34], [-2.62, 9.59, 35.35], [-7.25, 8.91, 34.42], [-4.71, 11.83, 34.31], [-4.6, 9.32, 33.82], [-7.16, 6.42, 33.81], [-6.27, 5.24, 32.79], [-4.66, 10.81, 32.81], [-2.89, 10.89, 32.8], [-6.44, 10.74, 32.83], [-4.71, 12.3, 31.76], [-6.95, 8.39, 32.0], [-6.81, 6.03, 31.24], [-4.57, 9.83, 31.28], [-3.68, 8.6, 30.34], [-6.93, 7.66, 30.32], [2.83, 5.31, 30.45], [-2.25, 9.66, 30.3], [-6.97, 9.36, 29.8], [3.73, 6.9, 28.88]], "largest_force_eV_per_A": 0.183}, "notes_on_the_results": {"warnings": ["The joined cell has rearranged, moving an atom of F in AlF₃ by 2.3 Å, and another search could end elsewhere."]}, "run_times": ["structure search with the learned potential PET-MAD and D3 (280 atoms): 1,865 s on 16 vCPUs (AMD EPYC).", "r²SCAN+rVV10 potentials and edges of a bulk crystal in our DFT code, 2 runs (8 atoms): 6 to 9 s each on 16 vCPUs (AMD EPYC).", "HSE06 band edges of a bulk crystal in our DFT code, 2 runs (8 atoms): 9 to 10 s each on 16 vCPUs (AMD EPYC, Intel Xeon).", "r²SCAN+rVV10 relaxation of a slab in our DFT code, 7 runs (88 to 280 atoms): 175 to 1,698 s each on 16 vCPUs (Intel Xeon).", "r²SCAN+rVV10 single point of a slab in our DFT code, 7 runs (88 to 280 atoms): 71 to 1,045 s each on 16 vCPUs (AMD EPYC, Intel Xeon)."]}